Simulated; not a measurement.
{"formula": "LaCmO2Cl2", "space_group": "P4mm", "property": "orbital make-up of the electronic states", "method": {"name": "r²SCAN, with Löwdin's projections of the states", "program": "our DFT code", "known_error": "In our tests on 61 crystals, our DFT code and VASP agreed within 0.05 eV on a centre and 1 point on a share nine times in ten, but another choice of orbitals often changes a share by 10 to 60% of itself, and typically moves a centre by 0.1 eV, or by 0.3 for an early metal's d and 0.7 for a metal's p."}, "notes": ["Our DFT code projects the states on free atoms' orbitals, made orthogonal by Löwdin's method, and our own script averages over energy, so counts and shares are approximate.", "A shell's centre is the mean energy of the middle 80% of its filled states, over all its element's atoms, and its marks are the means around their 10% and 90% points. Its count includes its share of the bonds, so a formally empty shell has one too.", "What a shell has below the lowest energy that is counted, as in the 2s bands of N, O and F, is left out, so its count can be short.", "Energies are from the valence-band top, and states are counted down to −12 eV. A shell may have gaps between its marks, so its centre is a mean and needn't be a level. Weight in a distant band can pull a mark far out, and the centre too.", "In reality the 5f states of Cm are much changed by spin–orbit coupling and by correlation, which are left out, so their figures are only a rough guide.", "The shares of the highest filled and the lowest empty state are means over any states that are degenerate with them. Those within 0.3 eV can differ, since a flatter band nearby can outweigh that state.", "The rest of the states lies in shells that aren't named, such as most elements' outer s, or in no orbital, as between the atoms. Most metals' empty p shells aren't projected on, so their neighbours' counts and shares take in part of that weight.", "The d shells of La and Cm are wide enough to take in part of the neighbours' states, so their weight in the filled states can be too high.", "The f shell of La is empty in the free atom, so its count is mixed in from other states, and its weight in the filled states depends much on the projection.", "r²SCAN puts the empty f levels of La too low, so their share of the lowest empty states can be too high.", "The remaining notes are on the crystal's structure and ground state.", "Nearly all the compounds of Cm from which the hull is built are copies of like elements' compounds, so a missing competing phase is likelier than usual.", "The gap in r²SCAN is typically 20 to 30% too narrow, by our tests.", "With spin–orbit coupling a gap in r²SCAN is usually too narrow, so it needn't be nearer the real one than the gap without.", "r²SCAN can choose the wrong magnetic order, or give one to a crystal that really has none."], "values": {"filled_shells": {"La 5d": {"electrons_per_atom": 1.2, "centre_eV": -2.53, "lower_mark_eV": -3.7, "upper_mark_eV": -1.1}, "La 4f": {"electrons_per_atom": 0.2, "centre_eV": -1.55, "lower_mark_eV": -2.9, "upper_mark_eV": -0.2}, "Cm 6d": {"electrons_per_atom": 1.2, "centre_eV": -2.49, "lower_mark_eV": -3.6, "upper_mark_eV": -0.9}, "Cm 5f": {"electrons_per_atom": 7.1, "centre_eV": -0.77, "lower_mark_eV": -1.9, "upper_mark_eV": -0.1}, "O 2p": {"electrons_per_atom": 4.7, "centre_eV": -1.79, "lower_mark_eV": -3.0, "upper_mark_eV": -0.3}, "Cl 3p": {"electrons_per_atom": 5.4, "centre_eV": -2.38, "lower_mark_eV": -3.6, "upper_mark_eV": -1.1}}, "shares_within_0.3_eV_of_the_valence_band_top_percent": {"Cm 5f": 56, "O 2p": 33, "Cl 3p": 6, "Cm 6d": 2, "La 4f": 1, "La 5d": 1, "the rest": 2}, "shares_within_0.3_eV_of_the_conduction_band_bottom_percent": {"Cm 5f": 89, "La 4f": 3, "Cm 6d": 2, "La 5d": 2, "O 2p": 1, "the rest": 3}, "shares_of_the_highest_filled_state_percent": {"O 2p": 47, "Cm 5f": 45, "Cl 3p": 2, "La 4f": 2, "La 5d": 1, "Cm 6d": 1, "the rest": 2}, "shares_of_the_lowest_empty_state_percent": {"La 4f": 31, "La 5d": 27, "Cm 5f": 15, "Cm 6d": 13, "O 2p": 1, "the rest": 12}}, "structure": {"cell": {"a": 4.056, "c": 6.883}, "sites": [["La", "1a", 0, 0, 0], ["Cm", "1b", 0.5, 0.5, 0.3493], ["O", "2c", 0.5, 0, 0.1802], ["Cl", "1a", 0, 0, 0.5419], ["Cl", "1b", 0.5, 0.5, 0.8026]], "relaxed_in": "r²SCAN", "starting_structure": "a guess, made by putting other elements into another crystal's structure, with its cell estimated from like compounds, by learned potentials and a fit to DFT's volumes"}, "ground_state": {"method": "r²SCAN", "program": "our DFT code", "energy_above_hull_meV_per_atom": 7, "magnetic_order": "antiferromagnetic"}, "run_times": {"this_property": ["Our DFT code, r²SCAN single point with density of states (12 atoms, 100 k-points, 800-point k-mesh for the density of states, spin-polarised): 54 s on 16 vCPUs (Intel Xeon)."]}}